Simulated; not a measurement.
{"formula": "Li2CaSnS4", "space_group": "I-42m", "property": "effective masses", "method": {"name": "r²SCAN without spin–orbit coupling or phonons, as the bare bands' conductivity masses, averaged over each edge's carriers at 300 K", "program": "The DFT code and BoltzTraP2 26.3.1", "known_error": "In our tests against HSE06 with spin–orbit coupling, r²SCAN's mean masses were 8% off for the electrons of 12 semiconductors and 13% off for the holes of nine, which were mostly too light."}, "notes": ["A carrier's mass is the harmonic mean over directions.", "The distance to the next band is the least at one k-point, among the states within 0.1 eV of the edge.", "Coordinates of k are in the reciprocal axes of the conventional cell.", "The remaining notes are on the crystal's structure and ground state.", "The gap in r²SCAN is typically 20 to 30% too narrow, by our tests."], "structure": {"cell": {"a": 6.497, "c": 8.165}, "sites": [["Li", "4d", 0, 0.5, 0.25], ["Ca", "2a", 0, 0, 0], ["Sn", "2b", 0, 0, 0.5], ["S", "8i", 0.2177, 0.2177, 0.3389]], "relaxed_in": "r²SCAN", "starting_structure": "a guess, made by putting other elements into a structure that a learned potential had relaxed, and scaling its cell"}, "values": {"electron_mass_mₑ": 0.8, "electron_masses_by_direction_mₑ": {"in the ab plane": 0.83, "along c": 0.75}, "electron_density_of_states_mass_mₑ": 0.97, "effective_density_of_conduction_states_at_300_K_per_cm3": 2.4e+19, "conduction_bottom_at": "Γ", "distance_to_the_next_conduction_band_eV": 1.36, "hole_mass_mₑ": 1.2, "hole_masses_by_direction_mₑ": {"in the ab plane": 1.1, "along c": 1.4}, "hole_density_of_states_mass_mₑ": 1.1, "effective_density_of_valence_states_at_300_K_per_cm3": 2.9e+19, "valence_top_at": "zone-boundary point k = (0, 0, 1)", "distance_to_the_next_valence_band_eV": 0.42}, "ground_state": {"method": "r²SCAN", "program": "dft", "energy_above_hull_meV_per_atom": 40, "magnetic_order": "none"}, "run_times": {"this_property": ["r²SCAN single point with band energies, 2 runs (8 atoms, 75 k-points): 13 s (bands at 40 k-points) and 18 s (bands at 90 k-points) on 4 vCPUs (Intel Xeon).", "r²SCAN single point with band energies, 3 runs (8 atoms, 75 k-points): from 11 s (bands at 320 k-points) to 13 s (bands at 186 k-points) on 16 vCPUs (Intel Xeon), summing to 35 s.", "BoltzTraP2, band interpolation and Boltzmann transport (8 atoms, 4 bands, 284 irreducible k-points): 5 s on 4 vCPUs (AMD EPYC).", "Together these used 12 vCPU-minutes."]}}